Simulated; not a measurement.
{"reaction": "HCl + SiH(NH2)3 → H2 + SiCl(NH2)3", "site": "SiH(NH2)3 stands for a hydride on nitride. The surface is silicon nitride.", "what": "Exchange. It breaks H–Cl and Si–H, and makes H–H and Si–Cl.", "about": "In area-selective deposition, unwanted growth often starts at a few sites or flaws of the surface that should stay bare. This is one first reaction at such a site, of a precursor, a fragment of one, an inhibitor, a co-reactant or a by-product. The second reactant is a small molecule that stands for one site of a surface, and its other groups only cap the bonds that would go on into the solid. It's free in the gas, so it lacks the solid's stiffness, crowding and neighbouring sites, and a cap that bends round and binds can set a value or a trend. Each molecule is taken as a monomer, though some dimerise, as many of Al's do. The entropies and rates are those of two free molecules, so they don't give a chance of sticking to a surface. The reaction was listed by rule, so the same pair may react faster in another way, and its molecules may never have been made. A complex may be held by a cap, and needn't be the lowest. Formulas show which atoms were joined at the start, and no multiple bonds.", "method": {"program": "PySCF 2.15.1, in Gaussian basis sets with density fitting. Elements beyond Kr have scalar-relativistic core potentials, and lighter ones no relativity.", "search": "The learned potential OrbMol-v2 searched each molecule's shapes, conformers and spins. It sought the path from random guesses with the bonds half made, and by drawing the free molecules together, and followed each saddle down on both sides. Isomers of one complex are taken to interconvert freely.", "structures": "The lowest few forms of each molecule and the lowest path's saddles were relaxed in ωB97X-D3(BJ), in def2-TZVP with def2-SVP on C and H. So were that path's intermediates, and the reactants' complex and the deepest one where the potential binds them by over 34 kJ/mol, in one whole spin. That functional also gave the harmonic vibrations (by finite differences), the dipoles, the Mayer bond orders and the Hirshfeld charges, whose free atoms are spherical, spin-restricted Hartree–Fock ones.", "energies": "Single points on those structures in def2-TZVPD, with no counterpoise correction. ωB97M-V is the main method, and each molecule has the spin that is lowest in it. Open shells are unrestricted, and so is a singlet saddle, pair's complex or molecule with a partly filled d shell, where ωB97X-D3(BJ) finds that lower. Those states were tested for stability only in that functional, from which the others start. The d⁰ molecules of Cr, Ru and Os were tested too, unless a doubt says otherwise, but are taken as open shells only where all four functionals prefer that by 8 kJ/mol or more, since exact exchange favours it. Other singlet molecules are restricted and untested. r²SCAN has no exact exchange, and usually puts barriers too low. Spin–orbit coupling is left out, but for the levels of free O, OH and halogen atoms, which are from separate first-order PBE0 runs in our DFT code.", "CCSD(T)": "On restricted Hartree–Fock orbitals with a frozen core, in def2-TZVPP, plus MP2's change on going to def2-QZVPP. It isn't extrapolated to a complete basis. Transition metals' outer s and p shells, and the d shells of Ga to Br and In to I, are correlated in these valence bases with no counterpoise correction, which overbinds their saddles and complexes (by up to 26 kJ/mol, or 39%, in a few tests in MP2).", "thermal_terms": "Ideal gases at 1 bar, of rigid rotors with unscaled harmonic vibrations, each in one conformer. The entropy of modes under about 100 cm⁻¹ is damped by Grimme's formula. All the methods share these terms.", "rates": "Transition-state theory from the free reactants over each saddle, with Eckart's tunnelling. That is in series with their meeting, as hard spheres 5 Å across, and with the products' parting, by detailed balance with such a meeting (or for a single product, with its falling apart at kT/h). They're forward rates, in the limit of high pressure, with any complex in a steady state. An error of 10 kJ/mol changes one eightfold at 300 °C. The shared entropies' error can be tenfold too, and isn't in the spread."}, "known_errors": ["Against measurements on small molecules, ωB97M-V missed three of our five marks. Its reaction enthalpies are off by 7 kJ/mol on average (8%) in 27 cases with no transition metal, which passed, and by 20 (24%) in 14 with one, which missed. Its 16 rates of abstraction are off threefold on average, which passed. Its 12 other rates are off twentyfold, and their changes between like cases by 106%, which missed. The worst are its only two of transition metals: Ti(NMe2)4 with NH3 is ten million times too slow, for no known reason, and Fe(CO)4 with H2, which changes spin, 20,000 times too fast. Its 20 activation energies are off by 7 kJ/mol (42%), which missed. In that order CCSD(T), which lacks that Ti case, is off by 6%, 16%, elevenfold, eightfold and 21%. Four more cases have no calculated rate. Nearly all the rates are of silanes and germanes, and none is of Mo, W, Ru, Rh or Ir, nor of an exchange between centres, a silylation, an addition to an oxo or a transfer of O.", "In 47 random cases with a rate, most of them small, a separate search from other random starts gave one over ten times higher in 1 (2%), by 300,000 times, and over ten times lower in 2.", "DFT refines only the potential's lowest saddle for a stage, unless that fails. ", "No site's model was checked against a measurement on a surface. So a small difference between two sites may be chance."], "molecules": {"HCl": {"spin": "singlet", "reacting_bonds": ["H–Cl 1.28 Å, order 0.99"], "dipole_D": 1.26, "symmetry_number": 1}, "SiH(NH2)3": {"spin": "singlet", "reacting_bonds": ["Si–H 1.49 Å, order 0.95"], "charges_e": ["Si +0.42"], "dipole_D": 1.11, "symmetry_number": 1}, "H2": {"spin": "singlet", "reacting_bonds": ["H–H 0.76 Å, order 1.00"], "dipole_D": 0.0, "symmetry_number": 2}, "SiCl(NH2)3": {"spin": "singlet", "reacting_bonds": ["Si–Cl 2.07 Å, order 1.10"], "charges_e": ["Si +0.44"], "dipole_D": 2.49, "symmetry_number": 1}}, "reaction_enthalpy_at_298_K_kJ_mol": {"ωB97M-V": -105.3, "PW6B95-D3(BJ)": -105.2, "PBE0-D3(BJ)": -103.3, "r²SCAN-D4": -110.7, "CCSD(T)": -101.8, "range": "8.9 kJ/mol, 8% of their mean size", "signs": "agree"}, "of_which_zero_point_kJ_mol": -8.5, "reaction_entropy_at_298_K_J_mol_K": -25.1, "ωB97M-V_reaction_free_energy_at_1_bar_kJ_mol": {"100 °C": -96.0, "200 °C": -93.9, "300 °C": -92.0, "400 °C": -90.3}, "paths": [{"whole_spin": "singlet", "tries": 336, "path": "The lowest found. A lower one may exist.", "stages": [{"saddle_between": "the reactants' complex and the products' complex, by descents in DFT", "imaginary_mode_cm-1": "547i", "enthalpy_over_the_free_reactants_at_298_K_kJ_mol": {"ωB97M-V": 86.6, "PW6B95-D3(BJ)": 79.6, "PBE0-D3(BJ)": 73.5, "r²SCAN-D4": 66.7, "CCSD(T)": 97.4, "range": "30.7 kJ/mol, 38% of their mean size", "signs": "agree"}, "of_which_zero_point_kJ_mol": 6.1, "entropy_at_298_K_J_mol_K": -151.5, "parting": ["H–Cl 1.77 Å, order 0.26", "Si–H 1.72 Å, order 0.37"], "forming": ["H–H 0.88 Å, order 0.53", "Si–Cl 2.71 Å, order 0.41"], "other_bonds_between_the_two": ["H–Si 1.85 Å, order 0.18"], "charge_on_the_first_reactants_atoms_e": -0.27, "structure_Å": "Cl 0.00 0.00 0.00; H 1.01 -1.00 -1.06; N -0.85 -2.81 -0.47; H -1.24 -3.73 -0.56; H -1.52 -2.07 -0.35; Si 0.78 -2.59 -0.13; H 1.44 -1.67 -1.43; N 1.62 -2.15 1.25; H 2.14 -2.83 1.78; H 1.46 -1.27 1.72; N 1.52 -4.04 -0.64; H 1.17 -4.56 -1.43; H 2.51 -4.21 -0.50"}], "lowest_complexes_found": [{"what": "the reactants' complex", "enthalpy_over_the_free_reactants_at_298_K_kJ_mol": {"ωB97M-V": -29.7, "PW6B95-D3(BJ)": -30.2, "PBE0-D3(BJ)": -39.4, "r²SCAN-D4": -39.9, "range": "10.2 kJ/mol, 29% of their mean size", "signs": "agree"}, "entropy_at_298_K_J_mol_K": -127.1, "parting": ["H–Cl 1.34 Å, order 0.86", "Si–H 1.49 Å, order 0.96"], "forming": ["H–H 3.22 Å, order 0.00", "Si–Cl 3.87 Å, order 0.03"], "other_bonds_between_the_two": ["H–N 1.73 Å, order 0.12"], "charge_on_the_first_reactants_atoms_e": -0.14}]}], "rates": {"°C": [100, 200, 300, 400], "log10_rate_constant_cm3_per_molecule_and_s": {"ωB97M-V": [-26.4, -23.7, -21.8, -20.6], "PW6B95-D3(BJ)": [-25.4, -22.9, -21.2, -20.0], "PBE0-D3(BJ)": [-24.5, -22.2, -20.7, -19.5], "r²SCAN-D4": [-23.6, -21.4, -20.0, -19.0], "CCSD(T)": [-27.9, -24.8, -22.8, -21.4], "range": [4.3, 3.4, 2.8, 2.4]}, "ωB97M-V_log10_chance_per_collision": [-17.0, -14.3, -12.6, -11.3], "ωB97M-V_limited_at_300_°C_by": "a saddle", "ωB97M-V_tunnelling_factor_at_the_highest_saddle": [1.2, 1.1, 1.1, 1.1]}, "run_times": ["search over shapes, conformers and spins, with the learned potential OrbMol-v2, 4 runs (2 to 11 atoms): 10 to 35 s each on 4 vCPUs (AMD EPYC, Intel Xeon).", "ωB97X-D3(BJ) relaxations and vibrations, and single points in four functionals, in PySCF, 2 runs (2 atoms): 8 s each on 4 vCPUs (AMD EPYC).", "ωB97X-D3(BJ) relaxations and vibrations, and single points in four functionals, in PySCF, 2 runs (11 atoms): 147 to 255 s each on 8 vCPUs (AMD EPYC).", "search for a reaction's path, with the learned potential OrbMol-v2, 2 runs (13 atoms): 315 to 504 s each on 16 vCPUs (AMD EPYC).", "ωB97X-D3(BJ) saddle search and vibrations, and single points in four functionals, in PySCF (13 atoms): 801 s on 8 vCPUs (AMD EPYC).", "ωB97X-D3(BJ) relaxation of a complex, its vibrations, and single points in four functionals, in PySCF (13 atoms): 347 s on 8 vCPUs (Intel Xeon).", "CCSD(T) in a triple-zeta basis, and MP2 in that and a quadruple-zeta one, in PySCF (13 atoms): 660 s on 16 vCPUs (AMD EPYC).", "CCSD(T) in a triple-zeta basis, and MP2 in that and a quadruple-zeta one, in PySCF, 2 runs (2 atoms): 4 s each on 4 vCPUs (AMD EPYC).", "CCSD(T) in a triple-zeta basis, and MP2 in that and a quadruple-zeta one, in PySCF, 2 runs (11 atoms): 273 to 298 s each on 8 vCPUs (AMD EPYC)."]}